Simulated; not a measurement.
{"series": "Wet etching of Si(OH)₃–F, with 2 further water molecules", "what_changes": "the etchant", "about": "These values are gathered from the members' own records, and the series may have further members that aren't given here. A pair of members is compared in the methods that have both. The methods disagree on it if two put it in opposite orders, each by more than any stated margin, and it's otherwise too close to tell if one is within that margin. Signs are counted likewise. A percentage is null where the mean size is within the margin. Agreement between methods doesn't show that they're right.", "quantities": [{"quantity": "the free-energy barrier at 25 °C, in kJ/mol, as the largest rise from the separate reactants, their complex or an intermediate", "methods_and_checks": ["Each cluster is a free molecule, whose name gives the bond that breaks after a dash, or as atoms 1 and 2 of its SMILES, and one step's rate isn't a film's etch rate. The functionals' values are def2-TZVPD single points by PySCF 2.15.1, in SMD water unless another continuum is named, on B3LYP-D4's structures, which a learned potential proposed, and with B3LYP-D4's vibrations. Any CCSD(T) is Psi4 1.11's DLPNO, with MP2's correction to the basis limit and ωB97M-V's solvation. The separate reactants are the cluster alone, and the etchant with its waters, each at 1 mol/L but for water, which is pure. Every method's barrier is along the path whose top is the lowest found by ωB97M-V, though it may start from a minimum beside that path, and every method's highest free energy is on that same path, which needn't be the lowest by the other methods. These calculations missed their check against measurements. ωB97M-V's barriers are 13 kJ/mol (17%) off on average for molecules in water, and order 49 of 53 clearly different pairs rightly, but its differences are about as far off as the measured ones are large. Against films' etch rates it's 27 kJ/mol (30%) off for Si, Ge and their compounds, and 44 (54%) too low for metals' oxides. It orders only 24 of 35 clear pairs of films rightly, and wrongly makes nitride faster than silica in dilute HF, and Ge slower than Si in H₂O₂.", {"for": ["OH⁻", "H₃O⁺ (hydrolysis)"], "about": "Water's own path also runs in such a bath, so a barrier above water's doesn't mean that this etchant slows the step."}, {"for": ["H₃O⁺ (hydrolysis)"], "about": "H₃O⁺ has to stay beside the bond, and one of its own few waters attacks, so its barrier is probably higher than in a bath. "}], "members": [{"member": "water", "note": "Associative.", "ωB97M-V": 78.1, "PBE0-D3(BJ)": 74.9, "r²SCAN-D4": 66.4, "LC-ωPBE-D3(BJ)": 78.7, "CCSD(T)": 91.5, "ωB97M-V in C-PCM": 87.1}, {"member": "OH⁻", "note": "Associative.", "ωB97M-V": 50.0, "PBE0-D3(BJ)": 51.6, "r²SCAN-D4": 45.3, "LC-ωPBE-D3(BJ)": 51.8, "CCSD(T)": 54.2, "ωB97M-V in C-PCM": 43.9}, {"member": "H₃O⁺ (hydrolysis)", "note": "Associative.", "PBE0-D3(BJ)": 88.6, "r²SCAN-D4": 83.0, "CCSD(T)": 97.4, "ωB97M-V in C-PCM": 88.4}]}, {"quantity": "the path's highest free energy above the separate reactants at 25 °C, in kJ/mol", "methods_and_checks": ["Each cluster is a free molecule, whose name gives the bond that breaks after a dash, or as atoms 1 and 2 of its SMILES, and one step's rate isn't a film's etch rate. The functionals' values are def2-TZVPD single points by PySCF 2.15.1, in SMD water unless another continuum is named, on B3LYP-D4's structures, which a learned potential proposed, and with B3LYP-D4's vibrations. Any CCSD(T) is Psi4 1.11's DLPNO, with MP2's correction to the basis limit and ωB97M-V's solvation. The separate reactants are the cluster alone, and the etchant with its waters, each at 1 mol/L but for water, which is pure. Every method's barrier is along the path whose top is the lowest found by ωB97M-V, though it may start from a minimum beside that path, and every method's highest free energy is on that same path, which needn't be the lowest by the other methods. These calculations missed their check against measurements. ωB97M-V's barriers are 13 kJ/mol (17%) off on average for molecules in water, and order 49 of 53 clearly different pairs rightly, but its differences are about as far off as the measured ones are large. Against films' etch rates it's 27 kJ/mol (30%) off for Si, Ge and their compounds, and 44 (54%) too low for metals' oxides. It orders only 24 of 35 clear pairs of films rightly, and wrongly makes nitride faster than silica in dilute HF, and Ge slower than Si in H₂O₂.", {"for": ["OH⁻", "H₃O⁺ (hydrolysis)"], "about": "Water's own path also runs in such a bath, so a barrier above water's doesn't mean that this etchant slows the step."}, {"for": ["H₃O⁺ (hydrolysis)"], "about": "H₃O⁺ has to stay beside the bond, and one of its own few waters attacks, so its barrier is probably higher than in a bath. "}], "members": [{"member": "water", "ωB97M-V": 78.1, "PBE0-D3(BJ)": 74.9, "r²SCAN-D4": 66.4, "LC-ωPBE-D3(BJ)": 78.7, "CCSD(T)": 91.5, "ωB97M-V in C-PCM": 87.1}, {"member": "OH⁻", "ωB97M-V": 15.9, "PBE0-D3(BJ)": 15.9, "r²SCAN-D4": 8.5, "LC-ωPBE-D3(BJ)": 21.4, "CCSD(T)": 18.8, "ωB97M-V in C-PCM": 2.2}, {"member": "H₃O⁺ (hydrolysis)", "PBE0-D3(BJ)": 88.6, "r²SCAN-D4": 83.0, "CCSD(T)": 97.4, "ωB97M-V in C-PCM": 88.4}]}]}